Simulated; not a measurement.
{"title": "Ordered monolayers of R–COOH (R = butyl) on bare Rh(111)", "method": "Plane-wave PAW DFT in VASP 6.6.1, at 0 K with no vibrations. rev-vdW-DF2 relaxed the structures, and r²SCAN+rVV10, optB88-vdW and BEEF-vdW are single points on those. The three vdW-DFs use VASP's recommended PAW datasets at 500 eV, and r²SCAN+rVV10 harder ones at 600 eV. The single points have real-space projectors, a dipole correction and on a metal a finer mesh of k-points than the relaxations. Smearing is Gaussian, of 0.15 eV on a metal and otherwise 0.03, and energies are extrapolated to none. At each density, rigid molecules with extended chains were packed from random starts, the learned potential PET-MAD-S with D3 relaxed and varied the best of those, and DFT relaxed the lowest few. The free molecule is the lowest of up to four conformers, with its chain extended.", "known_errors": "This kind of calculation missed our marks against measured monolayers, each of which was compared at its measured density, or else at the one with the lowest energy per molecule. For 33 layers the change of work function was off by 0.5 to 0.6 eV (69 to 87%, by the functional), mostly too negative, which is about as poor as guessing one value. Only 8 of those were measured from a clean face, and there rev-vdW-DF2 was off by 0.4 eV (56%). The tilts of 22 were off by 23° (109%), mostly too large. The thicknesses of 13 were off by 18%, and the densities of 18 by 19%, both mostly too small. The energies are unchecked. A second, harder search of 55 random layers found a packing over 0.1 eV lower for 3 of them, by up to 0.3 eV (16%). It moved their changes of work function, which depend strongly on the packing, by about 0.14 eV (12%) on average, and by up to 1.6 eV. Finer k-points moved 16 layers' energies by at most 0.02 eV (0.3% on average). The layer is a perfect crystal with at most three molecules in its cell, on a flat face. So small a cell can space the heads unevenly, which overstates a layer's crowding. A real layer has disordered chains, domains and pinholes, and may rebuild the face, as thiolates do on Cu, Ag and Au by binding adatoms. The search started from the stated form of the head, with acidic protons free to move, so another form may be lower. No barrier to forming the layer, or to its falling apart, was calculated. The energies leave out the entropy that a gas loses on binding, and any solvent, so they don't by themselves say which density forms. ", "face": {"name": "bare Rh(111)", "made": "The slab was cut from the bulk crystal, with 4 atomic layers. The lowest 2 are held at the bulk's places. It keeps the lattice constants of r²SCAN+rVV10, and was relaxed again in each layer's own cell.", "caveat": "In r²SCAN+rVV10 this slab is slightly lower with weak magnetic moments, which are probably an artefact of the functional."}, "molecule": {"formula": "C₅H₁₀O₂", "smiles": "OC(=O)CCCC", "R": "butyl"}, "equation": "R–COOH → RCOO* + ½ H₂", "notation": "* marks what is on the face, and a negative energy is downhill from the clean face and the gas. A tilt is from the face's normal, and the thickness runs from the clean face's highest atom to each molecule's highest, both other than H, and is averaged over the cell's molecules. The change of work function is that of the vacuum level over the face, against that under the slab.", "layers": [{"molecules_per_nm²": 5.36, "area_per_molecule_Å²": 18.6, "molecules_in_the_cell": 1, "k_points": "10×10", "energy_of_the_equation_per_molecule_eV": {"rev-vdW-DF2": -1.09, "r²SCAN+rVV10": -1.28, "optB88-vdW": -1.33, "BEEF-vdW": -0.71}, "energy_per_area_in_rev-vdW-DF2_eV_per_nm²": -5.9, "change_of_work_function_eV": {"rev-vdW-DF2": -1.75, "r²SCAN+rVV10": -1.68, "optB88-vdW": -1.68, "BEEF-vdW": -1.53}, "work_function_of_the_clean_slab_eV": {"rev-vdW-DF2": 5.46, "r²SCAN+rVV10": 5.25, "optB88-vdW": 5.46, "BEEF-vdW": 5.36}, "tilt_of_each_tail_degrees": [28], "thickness_Å": 7.5, "gauche_bonds_within_the_cell's_tails": 0, "each_molecule's_bonds_to_the_face_Å": ["O–Rh 2.07, O–Rh 2.09"], "packings_relaxed_with_the_potential": 53, "DFT's_other_packings_above_it_eV_per_molecule": [0.0, 0.01]}, {"molecules_per_nm²": 4.6, "area_per_molecule_Å²": 21.7, "molecules_in_the_cell": 2, "k_points": "5×9", "energy_of_the_equation_per_molecule_eV": {"rev-vdW-DF2": -1.15, "r²SCAN+rVV10": -1.33, "optB88-vdW": -1.38, "BEEF-vdW": -0.76}, "energy_per_area_in_rev-vdW-DF2_eV_per_nm²": -5.3, "change_of_work_function_eV": {"rev-vdW-DF2": -1.66, "r²SCAN+rVV10": -1.59, "optB88-vdW": -1.62, "BEEF-vdW": -1.46}, "work_function_of_the_clean_slab_eV": {"rev-vdW-DF2": 5.46, "r²SCAN+rVV10": 5.25, "optB88-vdW": 5.46, "BEEF-vdW": 5.36}, "tilt_of_each_tail_degrees": [56, 41], "thickness_Å": 6.6, "gauche_bonds_within_the_cell's_tails": 0, "each_molecule's_bonds_to_the_face_Å": ["O–Rh 2.07, O–Rh 2.09", "O–Rh 2.07, O–Rh 2.09"], "packings_relaxed_with_the_potential": 80, "DFT's_other_packings_above_it_eV_per_molecule": [0.03, 0.05]}, {"molecules_per_nm²": 4.02, "area_per_molecule_Å²": 24.9, "molecules_in_the_cell": 1, "k_points": "8×9", "energy_of_the_equation_per_molecule_eV": {"rev-vdW-DF2": -1.13, "r²SCAN+rVV10": -1.3, "optB88-vdW": -1.35, "BEEF-vdW": -0.82}, "energy_per_area_in_rev-vdW-DF2_eV_per_nm²": -4.6, "change_of_work_function_eV": {"rev-vdW-DF2": -1.57, "r²SCAN+rVV10": -1.52, "optB88-vdW": -1.52, "BEEF-vdW": -1.38}, "work_function_of_the_clean_slab_eV": {"rev-vdW-DF2": 5.46, "r²SCAN+rVV10": 5.25, "optB88-vdW": 5.46, "BEEF-vdW": 5.36}, "tilt_of_each_tail_degrees": [52], "thickness_Å": 6.4, "gauche_bonds_within_the_cell's_tails": 0, "each_molecule's_bonds_to_the_face_Å": ["O–Rh 2.08, O–Rh 2.10"], "packings_relaxed_with_the_potential": 72, "DFT's_other_packings_above_it_eV_per_molecule": [0.01, 0.03]}], "between_the_densities": {"molecules_per_nm²_with_the_lowest_energy_per_molecule": {"rev-vdW-DF2": 4.6, "r²SCAN+rVV10": 4.6, "optB88-vdW": 4.6, "BEEF-vdW": 4.02}, "one_density_is_within_0.05_eV_of_the_lowest_in_every_method": true, "energy_of_each_added_molecule_eV": {"from 4.02 to 4.60 per nm²": {"rev-vdW-DF2": -1.2, "r²SCAN+rVV10": -1.5, "optB88-vdW": -1.6, "BEEF-vdW": -0.4}, "from 4.60 to 5.36 per nm²": {"rev-vdW-DF2": -0.8, "r²SCAN+rVV10": -1.0, "optB88-vdW": -1.1, "BEEF-vdW": -0.4}}, "note": "An added molecule's energy is a small difference between two layers, which magnifies their errors several times."}, "structure_of_one_layer": {"molecules_per_nm²": 4.6, "cell_Å": [[-6.696, -6.959, 0.0], [4.018, -2.32, 0.0], [0.0, 0.0, 36.0]], "atoms_Å": ["Rh 2.68 -3.09 1.00 held", "Rh 0.00 -1.55 3.19 held", "Rh 1.34 -2.32 5.36", "Rh 2.67 -3.10 7.58", "Rh 0.00 -3.09 1.00 held", "Rh 1.34 -3.87 3.19 held", "Rh -1.33 -2.32 5.38", "Rh 0.00 -3.11 7.60", "Rh -2.68 -7.73 1.00 held", "Rh -5.36 -6.19 3.19 held", "Rh -4.01 -6.96 5.38", "Rh -2.67 -7.73 7.57", "Rh 1.34 -0.77 1.00 held", "Rh 2.68 -1.55 3.19 held", "Rh -0.00 -0.00 5.38", "Rh 1.34 -0.78 7.48", "Rh -1.34 -5.41 1.00 held", "Rh 0.00 -6.19 3.19 held", "Rh -2.69 -4.64 5.36", "Rh -1.34 -5.39 7.49", "Rh -4.02 -5.41 1.00 held", "Rh -2.68 -6.19 3.19 held", "Rh -1.34 -6.96 5.36", "Rh -4.02 -5.40 7.59", "Rh -2.68 -3.09 1.00 held", "Rh -1.34 -3.87 3.19 held", "Rh -0.00 -4.63 5.35", "Rh -2.68 -3.12 7.49", "O -4.23 -5.28 9.67", "C -5.39 -5.27 10.22", "O -6.51 -5.41 9.63", "C -5.45 -5.01 11.70", "C -5.63 -3.50 11.94", "C -5.86 -3.17 13.42", "C -6.13 -1.69 13.65", "H -4.54 -5.37 12.19", "H -6.32 -5.55 12.11", "H -4.75 -2.96 11.55", "H -6.49 -3.14 11.33", "H -6.72 -3.77 13.78", "H -5.00 -3.50 14.02", "H -6.34 -1.47 14.70", "H -5.27 -1.08 13.34", "H -6.99 -1.35 13.05", "O 2.49 -3.09 9.65", "C 1.36 -3.14 10.24", "O 0.22 -3.20 9.68", "C 1.39 -3.12 11.75", "C 1.33 -1.69 12.32", "C 1.26 -1.73 13.86", "C 1.19 -0.35 14.52", "H 2.31 -3.62 12.09", "H 0.52 -3.69 12.12", "H 2.21 -1.12 11.98", "H 0.45 -1.17 11.91", "H 0.39 -2.32 14.16", "H 2.14 -2.28 14.24", "H 1.11 -0.44 15.61", "H 2.08 0.25 14.29", "H 0.31 0.21 14.16"]}, "run_times": ["rev-vdW-DF2 relaxation of a molecule in VASP, with the learned potential PET-MAD-S choosing the steps, 2 runs (17 atoms): 191 to 204 s each on 32 vCPUs (AMD EPYC).", "single points of a molecule in VASP, in rev-vdW-DF2, optB88-vdW, BEEF-vdW (17 atoms): 233 s on 32 vCPUs (AMD EPYC).", "single points of a molecule in VASP, in r²SCAN+rVV10 (17 atoms): 247 s on 32 vCPUs (Intel Xeon).", "rev-vdW-DF2 relaxation of a molecule in VASP, with the learned potential PET-MAD-S choosing the steps (2 atoms): 160 s on 8 vCPUs (AMD EPYC).", "single points of a molecule in VASP, in rev-vdW-DF2, optB88-vdW, BEEF-vdW (2 atoms): 206 s on 8 vCPUs (AMD EPYC).", "single points of a molecule in VASP, in r²SCAN+rVV10 (2 atoms): 183 s on 8 vCPUs (AMD EPYC).", "search over packings with the learned potential PET-MAD-S and D3, 2 runs (28 to 32 atoms): 128 to 135 s each on 16 vCPUs (AMD EPYC).", "rev-vdW-DF2 relaxation in VASP, with the learned potential PET-MAD-S choosing the steps, 14 runs (12 to 32 atoms): 704 to 3,201 s each on 16 vCPUs (AMD EPYC).", "single points in VASP, in rev-vdW-DF2, optB88-vdW, BEEF-vdW, 8 runs (12 to 32 atoms): 1,677 to 5,858 s each on 16 vCPUs (AMD EPYC, Intel Xeon).", "single points in VASP, in r²SCAN+rVV10, 6 runs (12 to 60 atoms): 1,604 to 9,296 s each on 32 vCPUs (AMD EPYC, Intel Xeon).", "single points in VASP, in rev-vdW-DF2, with spin, 2 runs (28 to 32 atoms): 1,150 to 1,222 s each on 16 vCPUs (AMD EPYC).", "search over packings with the learned potential PET-MAD-S and D3 (60 atoms): 472 s on 32 vCPUs (AMD EPYC).", "rev-vdW-DF2 relaxation in VASP, with the learned potential PET-MAD-S choosing the steps, 3 runs (60 atoms): 1,991 to 2,778 s each on 32 vCPUs (AMD EPYC).", "single points in VASP, in rev-vdW-DF2, optB88-vdW, BEEF-vdW, 2 runs (60 atoms): 3,320 to 4,174 s each on 32 vCPUs (AMD EPYC, Intel Xeon).", "single points in VASP, in rev-vdW-DF2, with spin (60 atoms): 1,167 s on 32 vCPUs (Intel Xeon)."]}